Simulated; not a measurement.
{"material": "I-42m Cu₂CdGeSe₄(103) on R-3m Ba₃P₂O₈(01-15)", "family": "junctions of semiconductors and insulators", "design": {"substrate": "Ba3P2O8", "film": "Cu2CdGeSe4", "fit": 1}, "method": "One abrupt interface between two stoichiometric slabs in vacuum, at 0 K, with the film strained to the substrate. Indices are on the axes of each space group's standard setting. Each crystal was relaxed beforehand in r²SCAN+rVV10 in VASP. The learned potential PET-MAD ranked its faces and endings, and with D3 chose the arrangement, and but for magnetic metals and some other magnets set the film's thinning and inner displacements and each slab's far face, which DFT holds as they are. r²SCAN+rVV10 in our DFT code (PAW, 480 eV, dipole correction) relaxed up to 6 Å on each side of the interface, and the same atoms of each slab alone, for up to three pairs of endings. The values are those of the pair with the highest work of separation less the cost of its two cuts, which is the potential's less what the bare slabs gain in DFT. Band edges are those of the unstrained bulk crystals in HSE06, plus any spin–orbit shift from r²SCAN in VASP, lined up by the atoms' potentials in each slab's middle, and followed to the interface along any field there.", "check_against_measurements": {"summary": "The valence offsets were compared with published measurements on 103 pairs, whatever face was measured, and the conduction offsets on 40, many of them derived from measured gaps. They were 0.91 and 0.93 eV off (root mean square). Half of the valence offsets were within 0.38 eV, but 19 missed by over 1 eV, and the worst by 3.9 eV. Sorted afterwards, those with a face that is said to be made neutral by a partly filled plane, or with a warning of a field, did no better than predicting no change, and those with a gap of over 6 eV were about 1.2 eV off. The work and the dipole are unchecked. About a fifth of the library was added after this comparison: most of its magnets, ordered alloys and semimetals, every crystal of over 24 atoms, and those with Pr, Nd or a noble gas.", "properties": {"valence offset": {"bar": "missed, with a mean error in a change of 0.92 eV, against a bar of 0.35 and 1.76 for predicting no change", "least_change_taken_as_resolved": "0.95 eV"}, "conduction offset": {"bar": "missed, with a mean error in a change of 0.70 eV, against a bar of 0.35 and 1.42 for predicting no change", "least_change_taken_as_resolved": "0.95 eV"}}}, "known_limit": "Our DFT code often warns that a k-mesh, which is shifted off Γ, lacks the crystal's symmetry. For 107 bulk crystals with that warning, the HSE06 gaps were within 0.1 eV of VASP's. Its effect on the slabs is untested.", "warnings": ["Nothing tests how far the two crystals would react in time, or whether this interface could be grown. Other faces, endings or oxygen contents can give very different values."], "substrate": {"formula": "Ba3P2O8", "space_group": "R-3m", "lattice_lengths_A": [5.575, 5.575, 20.902], "face": "(01-15)", "cells_in_the_ending": 1, "outer_planes_before_relaxing": "O₃, O at 0.6 Å, Ba₃P₂ at 1.0 Å, O at 1.5 Å", "on_the_relaxed_bare_face": "each element's outermost atom lies at a depth of 0.0 Å for O, 0.9 Å for Ba and 0.9 Å for P", "hse06_gap_eV": 7.06, "r2scan_rvv10_gap_without_spin_orbit_coupling_eV": 5.98, "spin_orbit_coupling_included": true, "bare_ionisation_energy_eV": 7.4, "bare_electron_affinity_eV": 0.35}, "film": {"formula": "Cu2CdGeSe4", "space_group": "I-42m", "lattice_lengths_A": [5.754, 5.754, 11.037], "face": "(103)", "cells_in_the_ending": 1, "outer_planes_before_relaxing": "Se, Ge at 0.5 Å, CuSe at 1.2 Å, Se at 1.7 Å", "on_the_relaxed_bare_face": "each element's outermost atom lies at a depth of 0.0 Å for Se, 1.1 Å for Ge, 1.8 Å for Cu and 1.9 Å for Cd", "note": "The lattice lengths are the unstrained crystal's, and the bare levels the strained film's.", "hse06_gap_eV": 0.83, "r2scan_rvv10_gap_without_spin_orbit_coupling_eV": 0.17, "spin_orbit_coupling_included": true, "bare_ionisation_energy_eV": 5.57, "bare_electron_affinity_eV": 4.75}, "fit": "1 cell of Cu₂CdGeSe₄(103) on 1 of Ba₃P₂O₈(01-15), with [010] along [2-1-10], in 59.3 Å² and 142 atoms; the film is strained by +3.9% and −3.1% in the plane and +0.4% along its normal", "values": {"valence_offset_eV": 3.35, "conduction_offset_eV": -2.88, "work_of_separation_J_per_m2": 0.68, "shortest_distance_across_A": 1.93, "interface_dipole_eV": 1.52, "alignment": "straddling (type I), with the lower conduction edge in Cu₂CdGeSe₄ and the higher valence edge in Cu₂CdGeSe₄"}, "standard_errors": {"valence_offset_eV": 0.27, "conduction_offset_eV": 0.27, "interface_dipole_eV": 0.32, "shortest_distance_across_A": 0.09}, "definitions": {"valence_offset_eV": "The film's valence edge less the substrate's.", "conduction_offset_eV": "The film's conduction edge less the substrate's.", "work_of_separation_J_per_m2": "The energy to part the interface into two relaxed slabs, with the film still strained.", "shortest_distance_across_A": "The shortest distance between an atom of the substrate and one of the film.", "interface_dipole_eV": "How far joining raises the film's levels against the substrate's, from where a common vacuum level puts them.", "standard_errors": "Rough allowances for tied endings, a field in a slab, charge in r²SCAN's bands or a semimetal's gap on the k-mesh. They aren't statistical, and leave out the method's own error."}, "search": ["the learned potential PET-MAD, with D3's dispersion, relaxed 32 placings of 2 pairs of endings, and has a work of separation of 0.71 J/m² for this one", "Ba₃P₂O₈ ends, before relaxing and in one cell of its face, in O₃, O at 0.6 Å, Ba₃P₂ at 1.0 Å, O at 1.5 Å", "Cu₂CdGeSe₄ ends, before relaxing and in one cell of its face, in Se, Ge at 0.5 Å, CuSe at 1.2 Å, Se at 1.7 Å"], "other_endings": ["in the same DFT with Cu₂CdGeSe₄ ending in Cu, Se at 0.3 Å, Cd at 0.8 Å, Se at 1.2 Å, which ranks 0.00 J/m² behind: valence offset +2.82 eV, conduction offset −3.41 eV, dipole +0.89 eV and work of separation 0.67 J/m², with a bare ionisation energy of 5.47 eV for Cu₂CdGeSe₄ and Cu–O nearest across (its joined cell's furthest atom, of Cu, moved 0.61 Å)", "another pair of endings ties with the first, in this ranking or in the potential's alone, so its values could have come first"], "bonding": "shortest distance across 1.93 Å (Ge–O, the film's atom first); contacts within 1.17 times their covalent radii and 0.7 Å of both atoms' shortest: Ge–O 1.7 per nm² at 1.93 Å, Cu–O 1.7 per nm² at 2.12 Å, Se–Ba 6.7 per nm² at 3.25–3.73 Å", "structure": {"cell_A": [[5.575, 0.0, 0.0], [-2.788, 10.644, 0.0], [0.0, 0.0, 57.6]], "symbols": "O O O O Ba P Ba P Ba O O O O O O O O Ba P Ba P Ba O O O O O O O O Ba P Ba P Ba O O O O O O O O Ba P Ba P Ba O O O O O O O O Ba P Ba P Ba O O O O O O O O Ba P Ba P Ba O O O O Cu Se Cd Se Cu Se Ge Se Cu Se Cd Se Cu Se Ge Se Cu Se Cd Se Cu Se Ge Se Cu Se Cd Se Cu Se Ge Se Cu Se Cd Se Cu Se Ge Se Cu Se Cd Se Cu Se Ge Se Cu Se Cd Se Cu Se Ge Se Cu Se Cd Se Cu Se Ge Se", "substrate_atoms": 78, "positions_from_the_learned_potential_A": [[0.42, 1.7, 7.17], [1.26, 5.2, 7.27], [-1.33, 5.09, 7.4], [2.86, 9.87, 7.79], [0.06, 9.55, 8.32], [-0.0, 5.35, 8.12], [2.61, 3.12, 8.1], [0.13, 0.71, 8.28], [2.8, 7.08, 8.34], [-0.02, 6.86, 8.59], [4.36, 1.03, 9.01], [1.3, 0.86, 9.32], [0.11, 4.44, 9.38], [2.8, 5.55, 10.41], [-1.51, 8.72, 10.43], [1.53, 8.73, 10.41], [2.79, 3.06, 10.89], [-0.02, 2.57, 11.18], [2.8, 8.92, 11.29], [0.0, 6.67, 11.38], [2.79, 4.49, 11.51], [2.78, 0.22, 11.6], [2.78, 10.37, 11.85], [1.53, 4.66, 12.4], [4.05, 4.66, 12.4], [2.79, 7.92, 12.45], [-0.0, 9.11, 13.53], [4.05, 1.72, 13.57], [1.53, 1.72, 13.57], [0.0, 6.66, 14.14], [2.79, 6.19, 14.44], [2.79, 1.93, 14.45], [2.79, 10.34, 14.57], [0.0, 8.11, 14.69], [-0.0, 3.84, 14.69], [2.79, 3.37, 15.0], [-1.26, 8.31, 15.56], [1.26, 8.31, 15.56], [2.79, 0.92, 15.61], [-0.0, 2.12, 16.69], [1.26, 5.37, 16.73], [-1.26, 5.37, 16.73], [2.79, 10.31, 17.3], [0.0, 9.84, 17.6], [0.0, 5.58, 17.61], [2.79, 3.34, 17.73], [-0.0, 1.11, 17.85], [2.79, 7.49, 17.85], [-0.0, 7.02, 18.16], [4.32, 1.32, 18.72], [1.26, 1.32, 18.72], [0.0, 4.57, 18.77], [2.79, 5.77, 19.85], [-1.53, 9.02, 19.89], [1.53, 9.02, 19.89], [2.79, 3.29, 20.46], [0.02, 2.83, 20.72], [2.79, 9.18, 20.78], [0.0, 6.94, 20.81], [2.8, 4.75, 21.0], [2.8, 0.47, 21.08], [2.78, 10.59, 21.44], [1.54, 4.96, 21.89], [4.08, 4.92, 21.87], [2.76, 8.07, 21.83], [-0.43, 9.42, 23.09], [4.08, 1.96, 23.43], [1.57, 2.16, 23.08], [-0.02, 6.96, 23.56], [2.86, 6.54, 23.85], [2.74, 2.37, 24.1], [0.27, 0.07, 24.33], [0.12, 8.41, 24.08], [0.01, 4.17, 24.16], [2.82, 3.86, 24.5], [-0.78, 8.49, 25.4], [1.55, 8.67, 24.47], [2.39, 1.51, 25.32], [0.07, 5.63, 49.74], [1.67, 4.21, 50.43], [0.56, 1.97, 49.44], [-0.91, 10.51, 50.04], [-2.32, 9.36, 48.72], [-1.65, 6.8, 48.92], [2.89, 4.65, 48.42], [4.06, 2.58, 47.9], [2.57, 0.5, 47.86], [1.46, 9.38, 47.26], [0.09, 7.1, 46.89], [1.52, 4.91, 46.45], [0.03, 3.04, 46.13], [1.34, 1.01, 45.85], [2.84, 9.68, 45.33], [-1.47, 7.69, 44.79], [2.86, 5.63, 44.57], [4.32, 3.74, 44.2], [2.85, 1.55, 43.77], [1.52, 10.01, 43.35], [0.07, 8.12, 42.99], [1.33, 6.06, 42.76], [0.05, 4.08, 42.22], [1.32, 2.09, 41.67], [0.07, 0.02, 41.46], [-1.26, 8.78, 41.09], [2.85, 6.59, 40.66], [4.31, 4.4, 40.23], [2.85, 2.51, 39.87], [4.12, 0.45, 39.65], [0.05, 9.11, 39.1], [1.32, 7.12, 38.56], [0.07, 5.06, 38.34], [1.53, 3.17, 37.98], [0.07, 0.98, 37.55], [-1.26, 9.44, 37.12], [2.85, 7.55, 36.76], [4.12, 5.49, 36.54], [2.84, 3.51, 35.99], [4.11, 1.52, 35.45], [0.07, 10.1, 35.23], [1.53, 8.21, 34.86], [0.07, 6.02, 34.44], [1.52, 3.83, 34.01], [0.07, 1.94, 33.65], [-1.46, 10.52, 33.43], [2.84, 8.54, 32.88], [-1.47, 6.55, 32.34], [2.86, 4.49, 32.12], [4.34, 2.64, 31.72], [2.82, 0.49, 31.3], [1.49, 8.91, 30.96], [0.05, 7.0, 30.52], [1.31, 4.96, 30.36], [0.04, 3.01, 29.69], [1.41, 1.11, 29.13], [2.86, 9.77, 29.21], [-1.34, 7.84, 28.77], [3.0, 5.5, 28.37], [4.38, 3.38, 27.66], [2.97, 1.47, 27.31], [1.47, 10.1, 27.33], [0.2, 8.17, 27.01], [1.13, 6.07, 26.59]], "relaxed_positions_A": [[0.42, 1.7, 7.17], [1.26, 5.2, 7.27], [-1.33, 5.09, 7.4], [2.86, 9.87, 7.79], [0.06, 9.55, 8.32], [-0.0, 5.35, 8.12], [2.61, 3.12, 8.1], [0.13, 0.71, 8.28], [2.8, 7.08, 8.34], [-0.02, 6.86, 8.59], [4.36, 1.03, 9.01], [1.3, 0.86, 9.32], [0.11, 4.44, 9.38], [2.8, 5.55, 10.41], [-1.51, 8.72, 10.43], [1.53, 8.73, 10.41], [2.79, 3.06, 10.89], [-0.02, 2.57, 11.18], [2.8, 8.92, 11.29], [0.0, 6.67, 11.38], [2.79, 4.49, 11.51], [2.78, 0.22, 11.6], [2.78, 10.37, 11.85], [1.53, 4.66, 12.4], [4.05, 4.66, 12.4], [2.79, 7.92, 12.45], [0.0, 9.11, 13.53], [4.05, 1.72, 13.57], [1.53, 1.72, 13.57], [0.0, 6.66, 14.14], [2.79, 6.19, 14.44], [2.79, 1.93, 14.45], [2.79, 10.34, 14.57], [0.0, 8.11, 14.69], [0.0, 3.84, 14.69], [2.79, 3.37, 15.0], [-1.26, 8.31, 15.56], [1.26, 8.31, 15.56], [2.79, 0.92, 15.61], [0.0, 2.12, 16.69], [1.26, 5.37, 16.73], [-1.26, 5.37, 16.73], [2.79, 10.31, 17.3], [0.0, 9.84, 17.6], [0.0, 5.58, 17.61], [2.79, 3.34, 17.73], [0.0, 1.11, 17.85], [2.79, 7.49, 17.85], [0.0, 7.02, 18.16], [4.32, 1.32, 18.72], [1.26, 1.32, 18.72], [0.0, 4.57, 18.77], [2.79, 5.77, 19.85], [-1.53, 9.02, 19.89], [1.53, 9.02, 19.89], [2.79, 3.29, 20.45], [0.02, 2.82, 20.77], [2.79, 9.17, 20.79], [0.01, 6.94, 20.83], [2.8, 4.75, 21.0], [2.8, 0.46, 21.11], [2.78, 10.57, 21.46], [1.55, 4.95, 21.89], [4.08, 4.92, 21.86], [2.76, 8.04, 21.81], [-0.46, 9.38, 23.07], [4.09, 1.96, 23.4], [1.58, 2.15, 23.06], [-0.01, 6.94, 23.56], [2.88, 6.55, 23.87], [2.75, 2.37, 24.08], [0.29, 0.08, 24.4], [0.12, 8.39, 24.07], [0.02, 4.17, 24.21], [2.83, 3.86, 24.47], [-0.78, 8.48, 25.39], [1.56, 8.68, 24.43], [2.41, 1.5, 25.29], [0.08, 5.65, 49.75], [1.68, 4.24, 50.43], [0.56, 2.0, 49.45], [-0.9, 10.54, 50.05], [-2.32, 9.39, 48.72], [-1.65, 6.83, 48.92], [2.89, 4.67, 48.43], [4.06, 2.61, 47.91], [2.57, 0.52, 47.86], [1.46, 9.4, 47.27], [0.09, 7.13, 46.89], [1.53, 4.93, 46.45], [0.03, 3.06, 46.13], [1.34, 1.03, 45.86], [2.84, 9.71, 45.33], [-1.46, 7.72, 44.79], [2.86, 5.66, 44.57], [4.32, 3.77, 44.2], [2.86, 1.58, 43.78], [1.53, 10.03, 43.35], [0.07, 8.15, 42.99], [1.33, 6.08, 42.77], [0.06, 4.1, 42.22], [1.32, 2.11, 41.68], [0.08, 0.05, 41.46], [-1.25, 8.81, 41.09], [2.86, 6.62, 40.66], [4.32, 4.42, 40.24], [2.86, 2.54, 39.88], [4.12, 0.48, 39.66], [0.06, 9.14, 39.11], [1.32, 7.15, 38.57], [0.08, 5.09, 38.35], [1.53, 3.2, 37.98], [0.07, 1.01, 37.55], [-1.26, 9.46, 37.13], [2.86, 7.57, 36.77], [4.12, 5.51, 36.55], [2.84, 3.53, 36.0], [4.11, 1.54, 35.46], [0.08, 10.12, 35.24], [1.53, 8.24, 34.87], [0.07, 6.05, 34.44], [1.53, 3.85, 34.02], [0.07, 1.97, 33.66], [-1.46, 10.55, 33.43], [2.84, 8.57, 32.89], [-1.46, 6.58, 32.34], [2.86, 4.52, 32.13], [4.35, 2.66, 31.72], [2.83, 0.51, 31.32], [1.5, 8.93, 30.96], [0.06, 7.03, 30.54], [1.32, 4.98, 30.35], [0.06, 3.0, 29.7], [1.42, 1.1, 29.13], [2.87, 9.78, 29.2], [-1.34, 7.83, 28.76], [3.04, 5.46, 28.4], [4.42, 3.35, 27.64], [2.99, 1.48, 27.33], [1.46, 10.1, 27.32], [0.19, 8.16, 27.02], [1.17, 6.07, 26.59]], "largest_force_eV_per_A": 0.014}, "run_times": ["structure search with the learned potential PET-MAD and D3 (142 atoms): 773 s on 16 vCPUs (AMD EPYC).", "r²SCAN+rVV10 potentials and edges of a bulk crystal in our DFT code, 2 runs (8 to 13 atoms): 5 to 15 s each on 16 vCPUs (AMD EPYC).", "HSE06 band edges of a bulk crystal in our DFT code, 2 runs (8 to 13 atoms): 19 to 21 s each on 16 vCPUs (AMD EPYC, Intel Xeon).", "r²SCAN+rVV10 relaxation of a slab in our DFT code, 5 runs (64 to 142 atoms): 87 to 1,340 s each on 16 vCPUs (AMD EPYC, Intel Xeon).", "r²SCAN+rVV10 single point of a slab in our DFT code, 5 runs (64 to 142 atoms): 43 to 1,125 s each on 16 vCPUs (AMD EPYC, Intel Xeon)."]}